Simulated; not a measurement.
{"formula": "Ba2InAsS5", "space_group": "Cmc2_1", "property": "orbital make-up of the electronic states", "method": {"name": "r²SCAN+rVV10, with Löwdin's projections of the states", "program": "our DFT code", "known_error": "In our tests on 61 crystals, our DFT code and VASP agreed within 0.05 eV on a centre and 1 point on a share nine times in ten, but another choice of orbitals often changes a share by 10 to 60% of itself, and typically moves a centre by 0.1 eV, or by 0.3 for an early metal's d and 0.7 for a metal's p."}, "notes": ["Our DFT code projects the states on free atoms' orbitals, made orthogonal by Löwdin's method, and our own script averages over energy, so counts and shares are approximate.", "A shell's centre is the mean energy of the middle 80% of its filled states, over all its element's atoms, and its marks are the means around their 10% and 90% points. Its count includes its share of the bonds, so a formally empty shell has one too.", "Energies are from the valence-band top, and states are counted down to −17 eV. A shell may have gaps between its marks, so its centre is a mean and needn't be a level. Weight in a distant band can pull a mark far out, and the centre too.", "The shares of the highest filled and the lowest empty state are means over any states that are degenerate with them. Those within 0.3 eV can differ, since a flatter band nearby can outweigh that state.", "The rest of the states lies in shells that aren't named, such as most elements' outer s, or in no orbital, as between the atoms. Most metals' empty p shells aren't projected on, so their neighbours' counts and shares take in part of that weight.", "The empty d shell of Ba is projected on for the shares, and not for the counts.", "The d shell of Ba is wide enough to take in part of the neighbours' states, so its weight in the filled states can be too high.", "These states are calculated without spin–orbit coupling, which would split Ba 5p and In 5p.", "The remaining notes are on the crystal's structure and ground state.", "The gap in r²SCAN+rVV10 is typically 20 to 30% too narrow, by our tests."], "values": {"filled_shells": {"Ba 5p": {"electrons_per_atom": 6.0, "centre_eV": -12.06, "lower_mark_eV": -12.9, "upper_mark_eV": -11.0}, "As 4s": {"electrons_per_atom": 1.9, "centre_eV": -9.74, "lower_mark_eV": -14.1, "upper_mark_eV": -1.1}, "As 4p": {"electrons_per_atom": 2.6, "centre_eV": null, "lower_mark_eV": null, "upper_mark_eV": -2.1}, "In 5s": {"electrons_per_atom": 0.9, "centre_eV": -6.3, "lower_mark_eV": -12.6, "upper_mark_eV": -3.9}, "In 5p": {"electrons_per_atom": 1.6, "centre_eV": null, "lower_mark_eV": null, "upper_mark_eV": -1.7}, "S 3p": {"electrons_per_atom": 4.9, "centre_eV": -1.94, "lower_mark_eV": -4.6, "upper_mark_eV": -0.7}}, "shares_within_0.3_eV_of_the_valence_band_top_percent": {"S 3p": 75, "As 4s": 13, "As 4p": 5, "Ba 5d": 3, "In 5p": 1, "the rest": 3}, "shares_within_0.3_eV_of_the_conduction_band_bottom_percent": {"As 4p": 50, "S 3p": 26, "Ba 5d": 8, "the rest": 14}, "shares_of_the_highest_filled_state_percent": {"S 3p": 76, "As 4s": 14, "As 4p": 5, "Ba 5d": 2, "In 5p": 1, "the rest": 2}, "shares_of_the_lowest_empty_state_percent": {"As 4p": 52, "S 3p": 22, "Ba 5d": 12, "In 5p": 1, "the rest": 13}}, "structure": {"cell": {"a": 4.073, "b": 18.028, "c": 12.615}, "sites": [["Ba", "4a", 0, 0.114, 0], ["Ba", "4a", 0, 0.1327, 0.3904], ["As", "4a", 0, 0.2243, 0.6716], ["In", "4a", 0, 0.4357, 0.2366], ["S", "4a", 0, 0.0431, 0.6294], ["S", "4a", 0, 0.2836, 0.0458], ["S", "4a", 0, 0.3082, 0.3194], ["S", "4a", 0, 0.3475, 0.6921], ["S", "4a", 0, 0.4974, 0.905]], "relaxed_in": "r²SCAN+rVV10", "starting_structure": "a guess, made by putting other elements into a known structure and scaling its cell"}, "ground_state": {"method": "r²SCAN+rVV10", "program": "our DFT code", "energy_above_hull_meV_per_atom": 50, "magnetic_order": "none"}, "notes_on_the_results": {"notes": ["Part of As 4p lies far down, among the s bands, which pull its lower mark down to −11.7 eV, and can pull its centre too, which comes out at −4.45 eV, so neither is given as a value.", "Part of In 5p lies far down, among the s bands, which pull its lower mark down to −12.9 eV, and can pull its centre too, which comes out at −5.90 eV, so neither is given as a value.", "The highest energy at which Ba 5p holds most of the states is −11.81 eV, with no empty range between that and the next filled states."]}, "run_times": {"this_property": ["Our DFT code, r²SCAN+rVV10 single point with density of states, 2 runs (18 atoms, 147 k-points, 980-point k-mesh for the density of states): 2.0 min each on 16 vCPUs (AMD EPYC).", "Of these, the runs added for the analysis of the shells (methods run: r²SCAN+rVV10) used 32 vCPU-minutes.", "Of these, the runs added for the analysis of the band edges (methods run: r²SCAN+rVV10) used 32 vCPU-minutes.", "A calculation may also rest on runs that weren't added for it."]}}